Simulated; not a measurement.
{"formula": "Ba5Sb3F", "space_group": "I4/mcm", "property": "Seebeck coefficient against doping and temperature", "of": {"carriers": "electrons"}, "method": {"name": "Boltzmann equation at a constant relaxation time, on r²SCAN's bands with spin–orbit coupling and without rVV10", "program": "The DFT code and BoltzTraP2 26.3.1", "known_error": "In our tests on 18 doped crystals with gaps under 1 eV in r²SCAN, it missed 76 measured coefficients by 24 μV/K in the median, and nine in ten by under 100. Our checks add no k-points between the lines that a note describes, so a value can occasionally be off by several times what they show, above all where many bands cross near an edge, as in a supercell."}, "notes": ["Each mass is that of one parabolic band with as many electrons and the same conductivity or Seebeck coefficient. Those are of the electrons alone, and count the undoped crystal's own among them.", "The values without an axis are for grains of all orientations side by side.", "While one sign of carrier conducts, the coefficient depends on how the relaxation time changes with energy, and not on its length. The second set of values has scattering in proportion to the density of states, which in doped crystals missed measurements by more, nearly always falling short, and sometimes had the wrong sign.", "Doping only moves the Fermi level in the static crystal's bands, which is crude at 10²¹ per cm³. Phonon drag and polarons are left out, and whether the crystal can be so doped or so heated isn't calculated.", "The remaining notes are on the crystal's structure and ground state.", "Without spin–orbit coupling, a narrow gap in r²SCAN+rVV10 of a compound of Sb, Te, Hg or Tl can be too wide as well as too narrow.", "With spin–orbit coupling a gap in r²SCAN+rVV10 is usually too narrow, so it needn't be nearer the real one than the gap without."], "caution": "Some of these results are doubtful; see the notes after them.", "structure": {"cell": {"a": 9.401, "c": 15.391}, "sites": [["Ba", "4c", 0, 0, 0], ["Ba", "16l", 0.1532, 0.6532, 0.1426], ["Sb", "4a", 0, 0, 0.25], ["Sb", "8h", 0.3488, 0.8488, 0], ["F", "4b", 0, 0.5, 0.25]], "relaxed_in": "r²SCAN+rVV10", "starting_structure": "a guess, made by putting other elements into another crystal's structure, and relaxing or resizing it with learned potentials"}, "values": {"net_doping_per_cm3": [1e+18, 1e+19, 1e+20, 1e+21], "seebeck_coefficient_microvolt_per_K": {"300 K": [-411, -235, -131, -42], "600 K": [-581, -388, -217, -71], "900 K": [-356, -451, -269, -97]}, "seebeck_coefficient_with_scattering_by_density_of_states_microvolt_per_K": {"300 K": [-314, -128, -12, -21], "600 K": [-440, -247, -84, -25], "900 K": [-206, -322, -149, -34]}, "seebeck_coefficient_by_axis_microvolt_per_K": {"a": {"300 K": [-401, -223, -118, -44], "600 K": [-566, -374, -206, -76], "900 K": [-283, -441, -263, -101]}, "c": {"300 K": [-460, -287, -166, -40], "600 K": [-624, -428, -242, -63], "900 K": [-570, -474, -281, -91]}}, "conductivity_over_relaxation_time_1e18_per_ohm_m_s": {"300 K": [0.071, 0.68, 5.4, 34], "600 K": [0.051, 0.5, 4.5, 30], "900 K": [0.07, 0.39, 3.6, 26]}, "conductivity_over_relaxation_time_by_axis_1e18_per_ohm_m_s": {"a": {"300 K": [0.088, 0.83, 5.9, 32], "600 K": [0.056, 0.55, 4.7, 30], "900 K": [0.078, 0.4, 3.7, 26]}, "c": {"300 K": [0.037, 0.38, 4.4, 38], "600 K": [0.04, 0.4, 4.0, 32], "900 K": [0.053, 0.35, 3.4, 26]}}, "undoped_seebeck_coefficient_microvolt_per_K": {"600 K": -75, "900 K": -79}, "undoped_seebeck_coefficient_with_scattering_by_density_of_states_microvolt_per_K": {"600 K": -13, "900 K": 39}, "undoped_seebeck_coefficient_by_axis_microvolt_per_K": {"a": {"600 K": 33, "900 K": 17}, "c": {"600 K": -601, "900 K": -483}}, "undoped_conductivity_over_relaxation_time_1e18_per_ohm_m_s": {"600 K": 0.0025, "900 K": 0.057}, "undoped_conductivity_over_relaxation_time_by_axis_1e18_per_ohm_m_s": {"a": {"600 K": 0.0031, "900 K": 0.069}, "c": {"600 K": 0.0013, "900 K": 0.033}}, "undoped_carriers_of_each_sign_per_cm3": {"600 K": 2.6e+16, "900 K": 8e+17}, "fermi_level_above_the_conduction_band_bottom_eV": {"300 K": [-0.05, 0.02, 0.11, 0.28], "600 K": [-0.19, -0.07, 0.06, 0.26], "900 K": [-0.34, -0.19, 0.0, 0.24]}, "conductivity_mass_in_electron_masses": {"300 K": [0.4, 0.42, 0.52, 0.83], "600 K": [0.56, 0.57, 0.63, 0.93], "900 K": [0.74, 0.74, 0.78, 1.1]}, "seebeck_mass_in_electron_masses": {"300 K": [0.53, 0.6, 1.1, 1.4], "600 K": [1.0, 1.0, 1.2, 1.2], "900 K": [1.2, 1.2, 1.2, 1.2]}, "highest_power_factor_over_relaxation_time_1e10_W_per_m_K2_s": {"300 K": 10, "600 K": 25, "900 K": 34}, "doping_at_that_power_factor_per_cm3": {"300 K": 3e+20, "600 K": 3e+20, "900 K": 4e+20}, "seebeck_coefficient_at_that_power_factor_microvolt_per_K": {"300 K": -93, "600 K": -146, "900 K": -173}, "with_a_coefficient_of_at_least_100_microvolt_per_K": {"highest_power_factor_over_relaxation_time_1e10_W_per_m_K2_s": {"300 K": 10}, "doping_at_that_power_factor_per_cm3": {"300 K": 2e+20}, "seebeck_coefficient_at_that_power_factor_microvolt_per_K": {"300 K": -100}}, "gap_of_these_bands_eV": 0.75}, "ground_state": {"method": "r²SCAN+rVV10", "program": "dft", "energy_above_hull_meV_per_atom": 0, "magnetic_order": "none"}, "notes_on_the_results": {"notes": ["The undoped crystal's own electrons and holes change the coefficient by 10 μV/K or more up to 10¹⁸ per cm³ at 900 K, and the second set's often at heavier doping and lower temperature too. Those values hang on the gap, and on giving electrons and holes the same relaxation time. r²SCAN usually makes a gap too narrow. HSE06 gives these bands a gap of 0.95 eV.", "The bands have a gap of 0.75 eV, against a gap of 0.91 eV without spin–orbit coupling.", "Within 0.3 eV of their bottom, the conduction bands have minima at the zone-boundary point k = (0, 0, 1) (one valley) and at a point near k = (0.42, 0.42, 0) (4 valleys, 0.09 eV higher). Here k is in the reciprocal axes of the conventional cell. Valleys with a barrier of under 15 meV between them count as one. Where two bands cross, the interpolation can make the crossing look like a valley.", "The sums count the calculated bands' states within 1.2 eV of the band edges, with BoltzTraP2's limit on the Fermi function's argument (fd._FD_XMAX) set to 60. For the second set, our script finds the mean squared velocity at each energy in bins of 0.005 meV, on up to eight randomly shifted k-meshes.", "BoltzTraP2 interpolated the bands from 1,472 k-points that symmetry leaves distinct, and misses further points near the edges by about 1 meV. The crystal's lattice planes lie up to 8.0 Å apart, so each k-point near a band edge was put on a line of 16 across the zone, at right angles to those planes. As a check, the sums were repeated with lines of half as many, with other random shifts. That changes the given tables of Seebeck coefficients and conductivities by 2% or less, with a coefficient's size taken as at least 86 μV/K and at most 500.", "The undoped values hang on the gap, and the coefficient above all on the assumption that electrons and holes have the same relaxation time. At 900 K the two sets disagree even in its sign, so the bands alone don't settle it. At 600 K they hold only for a perfect crystal, since a real one's defects can outnumber so few carriers. At 300 K so few carriers cross the gap that they aren't given.", "The highest power factor is sought among the dopings of 10¹⁷ to 10²¹ per cm³ that give the coefficient the carriers' own sign, and leave the Fermi level within 0.5 eV of the gap. At 300 K its coefficient is under 100 μV/K in size, so the carriers' own conduction of heat would leave a poor thermoelectric."]}, "run_times": {"this_property": ["r²SCAN single point, 2 runs (18 atoms): 15 s (16 k-points) and 23 s (75 k-points) on 4 vCPUs (AMD EPYC).", "r²SCAN single point with band energies (18 atoms, 32 k-points, bands at 43 k-points): 17 s on 16 vCPUs (AMD EPYC).", "r²SCAN single point with band energies, 3 runs (18 atoms, 32 k-points): from 22 s (bands at 5 k-points) to 33 s (bands at 13 k-points) on 4 vCPUs (AMD EPYC), summing to 81 s.", "r²SCAN+SOC single point with band energies, 3 runs (18 atoms, 3×3×3 k-mesh): from 42 s (bands at 12 k-points) to 76 s (bands at 56 k-points) on 16 vCPUs, summing to 3.1 min.", "r²SCAN+SOC single point with band energies, 8 runs (18 atoms, 3×3×3 k-mesh): from 4.7 min to 11 min (both of those: bands at 171 k-points) on 16 vCPUs (Intel Xeon), summing to 57 min.", "BoltzTraP2, band interpolation and Boltzmann transport, 2 runs (18 atoms, 18 bands): 12 s (668 irreducible k-points) and 30 s (1,472 irreducible k-points) on 4 vCPUs (AMD EPYC).", "BoltzTraP2, band interpolation and search for valleys (18 atoms, 18 bands, 113 irreducible k-points): 2 s on 4 vCPUs (AMD EPYC).", "Together these used 16 vCPU-hours."]}}